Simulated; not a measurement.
{"reaction": "TiCl4 + HBr → TiBrCl3 + HCl", "what": "Protolysis in the gas: the Br of HBr takes the place of Cl on Ti, and that leaves with its H.", "about": "One reaction of two uncharged molecules in the gas. The first is a precursor for atomic layer or chemical vapour deposition, a fragment of one or the product of its earlier exchanges, and the other a co-reactant, etchant, by-product or radical that it may meet. Such reactions run where doses overlap, and are only analogues of those on a surface. The reaction was listed by rule, so the same pair may react faster in another way, and its molecules may never have been made. Each is taken as a monomer, though some, such as BH3 and many of Al's, dimerise. Formulas show which atoms are joined, and no multiple bonds.", "method": {"program": "PySCF 2.15.1, in Gaussian basis sets with density fitting. Elements beyond Kr have scalar-relativistic core potentials, and lighter ones no relativity.", "search": "The learned potential OrbMol-v2 searched each molecule's shapes, conformers and spins. It sought the path from random guesses with the bonds half made, and by drawing the free molecules together, and followed each saddle down on both sides. Isomers of one complex are taken to interconvert freely.", "structures": "The lowest few forms of each molecule and the lowest path's saddles were relaxed in ωB97X-D3(BJ), in def2-TZVP with def2-SVP on C and H. So were that path's intermediates, and the reactants' complex and the deepest one where the potential binds them by over 34 kJ/mol, in one whole spin. That functional also gave the harmonic vibrations (by finite differences), the dipoles, the Mayer bond orders and the Hirshfeld charges, whose free atoms are spherical, spin-restricted Hartree–Fock ones.", "energies": "Single points on those structures in def2-TZVPD, with no counterpoise correction. ωB97M-V is the main method, and each molecule has the spin that is lowest in it. Open shells are unrestricted, and so is a singlet saddle, pair's complex or molecule with a partly filled d shell, where ωB97X-D3(BJ) finds that lower. Those states were tested for stability only in that functional, from which the others start. The d⁰ molecules of Cr, Ru and Os were tested too, unless a doubt says otherwise, but are taken as open shells only where all four functionals prefer that by 8 kJ/mol or more, since exact exchange favours it. Other singlet molecules are restricted and untested. r²SCAN has no exact exchange, and usually puts barriers too low. Spin–orbit coupling is left out, but for the levels of free O, OH and halogen atoms, which are from separate first-order PBE0 runs in our DFT code.", "CCSD(T)": "On restricted Hartree–Fock orbitals with a frozen core, in def2-TZVPP, plus MP2's change on going to def2-QZVPP. It isn't extrapolated to a complete basis. Transition metals' outer s and p shells, and the d shells of Ga to Br and In to I, are correlated in these valence bases with no counterpoise correction, which overbinds their saddles and complexes (by up to 26 kJ/mol, or 39%, in a few tests in MP2).", "thermal_terms": "Ideal gases at 1 bar, of rigid rotors with unscaled harmonic vibrations, each in one conformer. The entropy of modes under about 100 cm⁻¹ is damped by Grimme's formula. All the methods share these terms.", "rates": "Transition-state theory from the free reactants over each saddle, with Eckart's tunnelling. That is in series with their meeting, as hard spheres 5 Å across, and with the products' parting, by detailed balance with such a meeting (or for a single product, with its falling apart at kT/h). They're forward rates, in the limit of high pressure, with any complex in a steady state. An error of 10 kJ/mol changes one eightfold at 300 °C. The shared entropies' error can be tenfold too, and isn't in the spread."}, "known_errors": ["Against measurements on small molecules, ωB97M-V missed three of our five marks. Its reaction enthalpies are off by 7 kJ/mol on average (8%) in 27 cases with no transition metal, which passed, and by 20 (24%) in 14 with one, which missed. Its 16 rates of abstraction are off threefold on average, which passed. Its 12 other rates are off twentyfold, and their changes between like cases by 106%, which missed. The worst are its only two of transition metals: Ti(NMe2)4 with NH3 is ten million times too slow, for no known reason, and Fe(CO)4 with H2, which changes spin, 20,000 times too fast. Its 20 activation energies are off by 7 kJ/mol (42%), which missed. In that order CCSD(T), which lacks that Ti case, is off by 6%, 16%, elevenfold, eightfold and 21%. Four more cases have no calculated rate. Nearly all the rates are of silanes and germanes, and none is of Mo, W, Ru, Rh or Ir, nor of an exchange between centres, a silylation, an addition to an oxo or a transfer of O.", "In 47 random cases with a rate, most of them small, a separate search from other random starts gave one over ten times higher in 1 (2%), by 300,000 times, and over ten times lower in 2.", "DFT refines only the potential's lowest saddle for a stage, unless that fails. "], "molecules": {"TiCl4": {"spin": "singlet", "reacting_bonds": ["Ti–Cl 2.16 Å, order 1.20"], "dipole_D": 0.0, "symmetry_number": 12}, "HBr": {"spin": "singlet", "reacting_bonds": ["H–Br 1.42 Å, order 0.99"], "dipole_D": 0.95, "symmetry_number": 1}, "TiBrCl3": {"spin": "singlet", "reacting_bonds": ["Ti–Br 2.30 Å, order 1.21"], "dipole_D": 0.17, "symmetry_number": 3}, "HCl": {"spin": "singlet", "reacting_bonds": ["H–Cl 1.28 Å, order 0.99"], "dipole_D": 1.26, "symmetry_number": 1}}, "reaction_enthalpy_at_298_K_kJ_mol": {"ωB97M-V": 1.3, "PW6B95-D3(BJ)": -1.3, "PBE0-D3(BJ)": -1.3, "r²SCAN-D4": 0.1, "CCSD(T)": -3.3, "range": "4.6 kJ/mol, of values near zero", "signs": "too near zero to tell"}, "of_which_zero_point_kJ_mol": 0.8, "reaction_entropy_at_298_K_J_mol_K": 9.6, "ωB97M-V_reaction_free_energy_at_1_bar_kJ_mol": {"100 °C": -2.1, "200 °C": -2.9, "300 °C": -3.6, "400 °C": -4.3}, "paths": [{"whole_spin": "singlet", "tries": 192, "path": "The lowest found. A lower one may exist.", "stages": [{"saddle_between": "the reactants' complex and the products' complex, by descents in DFT", "imaginary_mode_cm-1": "461i", "enthalpy_over_the_free_reactants_at_298_K_kJ_mol": {"ωB97M-V": 60.4, "PW6B95-D3(BJ)": 50.9, "PBE0-D3(BJ)": 41.4, "r²SCAN-D4": 38.8, "CCSD(T)": 56.8, "range": "21.6 kJ/mol, 43% of their mean size", "signs": "agree"}, "of_which_zero_point_kJ_mol": -2.8, "entropy_at_298_K_J_mol_K": -125.8, "parting": ["Ti–Cl 2.43 Å, order 0.68", "H–Br 1.69 Å, order 0.45"], "forming": ["Ti–Br 2.64 Å, order 0.65", "H–Cl 1.53 Å, order 0.47"], "charge_on_the_first_reactants_atoms_e": -0.01, "structure_Å": "Ti 0.00 0.00 0.00; Cl -0.38 -1.40 1.58; Cl 2.31 0.74 -0.20; Cl -1.87 0.81 -0.72; Cl 0.45 -1.33 -1.66; Br 0.22 2.05 1.64; H 1.65 1.65 0.84"}]}], "rates": {"°C": [100, 200, 300, 400], "log10_rate_constant_cm3_per_molecule_and_s": {"ωB97M-V": [-21.4, -19.5, -18.2, -17.2], "PW6B95-D3(BJ)": [-20.1, -18.4, -17.3, -16.5], "PBE0-D3(BJ)": [-18.8, -17.4, -16.4, -15.8], "r²SCAN-D4": [-18.4, -17.1, -16.2, -15.6], "CCSD(T)": [-20.9, -19.1, -17.9, -17.0], "range": [3.0, 2.4, 2.0, 1.6]}, "ωB97M-V_log10_chance_per_collision": [-11.9, -10.0, -8.7, -7.8], "ωB97M-V_limited_at_300_°C_by": "a saddle", "ωB97M-V_tunnelling_factor_at_the_highest_saddle": [1.2, 1.1, 1.1, 1.0]}, "run_times": ["search over shapes, conformers and spins, with the learned potential OrbMol-v2, 4 runs (2 to 5 atoms): 10 to 21 s each on 4 vCPUs (AMD EPYC, Intel Xeon).", "ωB97X-D3(BJ) relaxations and vibrations, and single points in four functionals, in PySCF, 2 runs (5 atoms): 186 to 191 s each on 8 vCPUs (AMD EPYC).", "ωB97X-D3(BJ) relaxations and vibrations, and single points in four functionals, in PySCF, 2 runs (2 atoms): 8 to 10 s each on 4 vCPUs (AMD EPYC).", "search for a reaction's path, with the learned potential OrbMol-v2, 2 runs (7 atoms): 100 to 163 s each on 16 vCPUs (Intel Xeon).", "ωB97X-D3(BJ) saddle search and vibrations, and single points in four functionals, in PySCF (7 atoms): 2,039 s on 8 vCPUs (AMD EPYC).", "CCSD(T) in a triple-zeta basis, and MP2 in that and a quadruple-zeta one, in PySCF (7 atoms): 1,256 s on 16 vCPUs (AMD EPYC).", "CCSD(T) in a triple-zeta basis, and MP2 in that and a quadruple-zeta one, in PySCF, 2 runs (5 atoms): 423 to 705 s each on 8 vCPUs (AMD EPYC).", "CCSD(T) in a triple-zeta basis, and MP2 in that and a quadruple-zeta one, in PySCF, 2 runs (2 atoms): 4 to 6 s each on 4 vCPUs (AMD EPYC)."]}